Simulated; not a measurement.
{"formula": "Pt2ZrAl", "space_group": "P6_3/mmc", "property": "Bader charges", "method": {"name": "r²SCAN, with Bader's analysis of the density", "program": "our DFT code", "known_error": "In our tests on over 100 crystals, our DFT code's and VASP's mean charges of an element differed by 0.01 e in the median, and by about 0.3 e at most, in perchlorates, where our DFT code's match a calculation with all the electrons."}, "notes": ["A Bader charge is not an oxidation state: in a salt it's usually smaller, and in an alloy it also counts how the atoms share the space.", "Our own script averages the atoms' charges, and gives any maximum of the density on a bond between two like atoms of a non-metal or metalloid to those atoms.", "Electrons between the atoms, as in an electride, count as an atom's unless the density has a maximum there.", "The values leave out spin–orbit coupling."], "structure": {"cell": {"a": 4.272, "c": 8.684}, "sites": [["Zr", "2c", "1/3", "2/3", 0.25], ["Pt", "4f", "1/3", "2/3", 0.587], ["Al", "2a", 0, 0, 0]], "relaxed_in": "r²SCAN", "starting_structure": "a guess, made by putting other elements into a known structure and scaling its cell"}, "values": {"mean_charges_e": {"Pt": -1.95, "Zr": 1.9, "Al": 2.01}, "mean_basin_volumes_Å3": {"Zr": 13.1, "Pt": 24.6, "Al": 6.3}}, "ground_state": {"method": "r²SCAN", "program": "our DFT code", "energy_above_hull_meV_per_atom": 0, "magnetic_order": "none"}, "run_times": {"this_property": ["Our DFT code, r²SCAN single point with Bader charges (8 atoms, 864 k-points): 14 s on 4 vCPUs (AMD EPYC)."]}}